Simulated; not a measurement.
{"formula": "InAsS3", "space_group": "Pnma", "property": "orbital make-up of the electronic states", "method": {"name": "r²SCAN+rVV10, with Löwdin's projections of the states", "program": "our DFT code", "known_error": "In our tests on 61 crystals, our DFT code and VASP agreed within 0.05 eV on a centre and 1 point on a share nine times in ten, but another choice of orbitals often changes a share by 10 to 60% of itself, and typically moves a centre by 0.1 eV, or by 0.3 for an early metal's d and 0.7 for a metal's p."}, "notes": ["Our DFT code projects the states on free atoms' orbitals, made orthogonal by Löwdin's method, and our own script averages over energy, so counts and shares are approximate.", "A shell's centre is the mean energy of the middle 80% of its filled states, over all its element's atoms, and its marks are the means around their 10% and 90% points. Its count includes its share of the bonds, so a formally empty shell has one too.", "Energies are from the valence-band top, and states are counted down to −17 eV. A shell may have gaps between its marks, so its centre is a mean and needn't be a level. Weight in a distant band can pull a mark far out, and the centre too.", "The shares of the highest filled and the lowest empty state are means over any states that are degenerate with them. Those within 0.3 eV can differ, since a flatter band nearby can outweigh that state.", "The rest of the states lies in shells that aren't named, such as most elements' outer s, or in no orbital, as between the atoms.", "These states are calculated without spin–orbit coupling, which would split In 5p.", "The remaining notes are on the crystal's structure and ground state.", "The gap in r²SCAN+rVV10 is typically 20 to 30% too narrow, by our tests."], "caution": "The crystal's structure or ground state is in some doubt; see the notes after the results.", "values": {"filled_shells": {"In 5s": {"electrons_per_atom": 0.9, "centre_eV": -5.86, "lower_mark_eV": -12.8, "upper_mark_eV": -3.2}, "In 5p": {"electrons_per_atom": 1.6, "centre_eV": null, "lower_mark_eV": null, "upper_mark_eV": -1.4}, "As 4s": {"electrons_per_atom": 1.9, "centre_eV": -10.06, "lower_mark_eV": -14.8, "upper_mark_eV": -2.3}, "As 4p": {"electrons_per_atom": 2.6, "centre_eV": null, "lower_mark_eV": null, "upper_mark_eV": -1.6}, "S 3p": {"electrons_per_atom": 4.5, "centre_eV": -2.36, "lower_mark_eV": -5.5, "upper_mark_eV": -0.4}}, "shares_within_0.3_eV_of_the_valence_band_top_percent": {"S 3p": 92, "As 4s": 2, "As 4p": 2, "In 5p": 1, "the rest": 3}, "shares_within_0.3_eV_of_the_conduction_band_bottom_percent": {"As 4p": 54, "S 3p": 24, "As 4s": 3, "In 5s": 2, "the rest": 17}, "shares_of_the_highest_filled_state_percent": {"S 3p": 92, "As 4s": 3, "As 4p": 2, "In 5p": 1, "the rest": 2}, "shares_of_the_lowest_empty_state_percent": {"As 4p": 56, "S 3p": 21, "In 5s": 3, "As 4s": 3, "In 5p": 1, "the rest": 17}}, "structure": {"cell": {"a": 9.501, "b": 3.68, "c": 13.216}, "sites": [["In", "4c", 0.1467, 0.25, 0.0414], ["As", "4c", 0.0479, 0.25, 0.634], ["S", "4c", 0.0011, 0.25, 0.8794], ["S", "4c", 0.1583, 0.25, 0.4807], ["S", "4c", 0.3162, 0.25, 0.2001]], "relaxed_in": "r²SCAN+rVV10", "starting_structure": "a guess, made by putting other elements into another crystal's structure, and relaxing or resizing it with learned potentials"}, "ground_state": {"method": "r²SCAN+rVV10", "program": "our DFT code", "energy_above_hull_meV_per_atom": 43, "magnetic_order": "none"}, "notes_on_the_results": {"notes": ["Part of In 5p lies far down, among the s bands, which pull its lower mark down to −13.6 eV, and can pull its centre too, which comes out at −6.18 eV, so neither is given as a value.", "Part of As 4p lies far down, among the s bands, which pull its lower mark down to −11.5 eV, and can pull its centre too, which comes out at −4.31 eV, so neither is given as a value.", "The remaining notes are on the crystal's structure and ground state.", "Learned potentials relaxed some other structures of this formula and put them higher, and DFT didn't calculate them, so one may still be lower."]}, "run_times": {"this_property": ["Our DFT code, r²SCAN+rVV10 single point with density of states (20 atoms, 63 k-points, 450-point k-mesh for the density of states): 30 s on 16 vCPUs (AMD EPYC)."]}}